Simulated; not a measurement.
{"property": "wetting of a surface by a metal: the energies of its first pseudomorphic layers", "metal": "Rh", "substrate": "Ta(100)", "series": ["Whole layers on Ta(100), by the metal", "Whole layers of Rh, by the substrate"], "slab": "The slab was cut from the bulk crystal, and its lowest 2 atoms are held. Its cell has 10 atoms.", "method": "Plane-wave PAW DFT, with a dipole correction, a 15×15 k-mesh and 0.15 eV of Gaussian smearing, from which the energies are extrapolated to none. r²SCAN+rVV10 (cutoff 450 eV) chose the structures. PBEsol (420 eV), rev-vdW-DF2 (420 eV) and RPBE (420 eV) relaxed those again wherever they give a value, with no wider search. Each of these has its own lattice constant. In the DFT code each final energy had a search for lower electronic states with collinear spins, which doesn't try every magnetic order. There is no spin–orbit, zero-point or thermal term, and no vibrations were calculated. The free atom is in each method's lowest state, which needn't be the real atom's.", "search": "Each layer has one atom in the face's smallest cell. It was relaxed from each deep hollow of the best stack so far. The stacks of two and three were also built whole on the clean slab, with each layer in either of its two deepest places, and relaxed. Each method then relaxed the best again from a shifted start with no symmetry, while the other places may be saddles. The buried layer began as the first, with its atom and the substrate's top one swapped. The face's smallest cell allows nothing with a longer period, such as a slightly denser or looser layer, a dislocation, a ripple, or an alloy or antiferromagnetic order within a layer, any of which could lie lower. The clean face is unreconstructed too, which favours wetting where the real one reconstructs.", "definitions": "A layer's energy is the best stack's with it less the best without it, for each atom, over the unstrained bulk metal. If the first is negative, a whole layer is lower than large islands on this bare surface, so the metal wets it in equilibrium. If it's positive, this pseudomorphic layer alone doesn't wet.", "known_errors": "This method missed our own mark against measurements. In r²SCAN+rVV10 the first layer's sign gave the observed growth in 29 of 35 pairs, and wrongly said 'wets' in 1 and 'does not wet' in 5, while guessing that metals alone are wetted gets 29. Most of the latter misses are cobalt's. Real growth needn't be in equilibrium, and no nitride or carbide was among those pairs. On twelve of their own faces, metals' layers, which should be zero, were within 0.04 eV of it (about 1% of their cohesive energies). The smallest cell can hold a layer that isn't stable. ", "layers'_energies_over_the_bulk_metal_eV": {"layer 1": {"r²SCAN+rVV10": -1.54, "PBEsol": -1.43, "rev-vdW-DF2": -1.46, "RPBE": -1.56}, "layer 2": {"r²SCAN+rVV10": 0.7, "PBEsol": 0.68, "rev-vdW-DF2": 0.65, "RPBE": 0.6}, "layer 3": {"r²SCAN+rVV10": 0.16, "PBEsol": 0.23, "rev-vdW-DF2": 0.18, "RPBE": 0.15}}, "agreement_on_the_sign": {"layer 1": "all 4 methods agree", "layer 2": "all 4 methods agree", "layer 3": "all 4 methods agree"}, "first_layer's_change_of_the_surface_energy_J_per_m2": {"r²SCAN+rVV10": -2.28, "PBEsol": -2.12, "rev-vdW-DF2": -2.14, "RPBE": -2.24}, "first_layer's_binding_against_free_atoms_eV": {"r²SCAN+rVV10": 7.33, "PBEsol": 8.1, "rev-vdW-DF2": 7.57, "RPBE": 6.54}, "first_layer_buried_under_the_substrate's_top_layer_over_lying_on_it_eV": {"r²SCAN+rVV10": 1.1, "PBEsol": 1.0, "rev-vdW-DF2": 1.0, "RPBE": 1.1}, "free_atom's_unpaired_electrons": {"r²SCAN+rVV10": 3.0, "PBEsol": 3.0, "rev-vdW-DF2": 3.0, "RPBE": 3.0}, "bulk_metal_cohesive_energy_eV": {"r²SCAN+rVV10": 5.79, "PBEsol": 6.68, "rev-vdW-DF2": 6.11, "RPBE": 4.99}, "in_r²SCAN+rVV10": {"surface_cell_ang": [[3.294, 0.0], [0.0, 3.294]], "bulk_metal": "fcc, with a = 3.788 Å", "principal_strains_of_the_layers_percent": {"against its own fcc (100)": [23.0, 23.0], "against bcc (100) at the same volume per atom": [9.6, 9.6]}, "clean_slab": {"work_function_eV": 3.91}, "with 1 layer": {"neighbours_beneath_from_the_first_layer_up": ["4 Ta at 2.63 Å and 1 Ta at 2.95 Å, and straight above Ta at a depth of 2.95 Å"], "bader_charges_from_the_first_layer_up_e": [-1.01], "Hirshfeld_moments_from_the_first_layer_up_muB": [0.0], "top_layer's_d_band_centre_within_-10_to_8_eV_of_the_Fermi_level_eV": -1.99, "work_function_eV": 4.3, "atoms_ang": ["Ta 0.000 0.000 2.000", "Ta 1.647 1.647 3.647", "Ta 0.000 0.000 5.258", "Ta 1.647 1.647 6.950", "Ta 0.000 0.000 8.585", "Ta 1.647 1.647 10.227", "Ta 0.000 0.000 11.898", "Ta 1.647 1.647 13.538", "Ta 0.000 0.000 15.118", "Ta 1.647 1.647 16.844", "Rh 3.294 3.294 18.068"]}, "with 2 layers": {"neighbours_beneath_from_the_first_layer_up": ["4 Ta at 2.70 Å and 1 Ta at 3.07 Å, and straight above Ta at a depth of 3.07 Å", "1 Ta at 2.51 Å and 4 Rh at 2.60 Å, and straight above Ta at a depth of 2.51 Å"], "bader_charges_from_the_first_layer_up_e": [-0.65, -0.25], "Hirshfeld_moments_from_the_first_layer_up_muB": [0.0, 0.0], "top_layer's_d_band_centre_within_-10_to_8_eV_of_the_Fermi_level_eV": -1.62, "work_function_eV": 4.7, "atoms_ang": ["Ta 0.000 0.000 2.000", "Ta 1.647 1.647 3.647", "Ta 0.000 0.000 5.257", "Ta 1.647 1.647 6.950", "Ta 0.000 0.000 8.585", "Ta 1.647 1.647 10.224", "Ta 0.000 0.000 11.900", "Ta 1.647 1.647 13.530", "Ta 0.000 0.000 15.121", "Ta 1.647 1.647 16.828", "Rh 3.294 3.294 18.189", "Rh 4.941 4.941 19.340"]}, "with 3 layers": {"neighbours_beneath_from_the_first_layer_up": ["4 Ta at 2.67 Å and 1 Ta at 3.04 Å, and straight above Ta at a depth of 3.04 Å", "4 Rh at 2.75 Å and 1 Ta at 2.76 Å, and straight above Ta at a depth of 2.76 Å", "1 Rh at 2.58 Å and 4 Rh at 2.59 Å, and straight above Rh at a depth of 2.58 Å"], "bader_charges_from_the_first_layer_up_e": [-0.75, -0.13, -0.08], "Hirshfeld_moments_from_the_first_layer_up_muB": [0.0, 0.0, 0.0], "top_layer's_d_band_centre_within_-10_to_8_eV_of_the_Fermi_level_eV": -1.59, "work_function_eV": 4.17, "atoms_ang": ["Ta 0.000 0.000 2.000", "Ta 1.647 1.647 3.647", "Ta 0.000 0.000 5.257", "Ta 1.647 1.647 6.951", "Ta 0.000 0.000 8.584", "Ta 1.647 1.647 10.224", "Ta 0.000 0.000 11.897", "Ta 1.647 1.647 13.530", "Ta 0.000 0.000 15.128", "Ta 1.647 1.647 16.858", "Rh 3.294 3.294 18.164", "Rh 4.941 4.941 19.618", "Rh 6.588 6.588 20.745"]}, "with the buried layer": {"top_atoms_ang": ["Ta 1.647 1.647 13.494", "Ta 0.000 0.000 15.059", "Rh 1.647 1.647 16.764", "Ta 3.294 3.294 17.893"]}}, "run_times": ["r²SCAN+rVV10 relaxation of a bulk metal in the DFT code, 2 runs (1 atoms): 9 to 12 s each on 8 vCPUs (AMD EPYC).", "r²SCAN+rVV10 relaxation of a clean slab (10 atoms): 170 s on 16 vCPUs (AMD EPYC).", "r²SCAN+rVV10 relaxation of whole layers, with the search for lower states, in the DFT code, 16 runs (11 to 13 atoms): 200 to 3,608 s each on 8 vCPUs (AMD EPYC, AMD EPYC 9755, Intel Xeon).", "r²SCAN+rVV10 relaxation of whole layers from a shifted start, with no symmetry, in the DFT code, 8 runs (11 to 13 atoms): 87 to 156 s each on 8 vCPUs (AMD EPYC).", "PBEsol relaxation of a bulk metal in the DFT code, 2 runs (1 atoms): 8 s each on 8 vCPUs (AMD EPYC).", "PBEsol relaxation of a clean slab (10 atoms): 13 s on 16 vCPUs (AMD EPYC).", "PBEsol relaxation of whole layers, with the search for lower states, in the DFT code, 4 runs (11 to 13 atoms): 97 to 140 s each on 8 vCPUs (AMD EPYC).", "PBEsol relaxation of whole layers from a shifted start, with no symmetry, in the DFT code, 4 runs (11 to 13 atoms): 63 to 90 s each on 8 vCPUs (AMD EPYC).", "rev-vdW-DF2 relaxation of a bulk metal in the DFT code, 2 runs (1 atoms): 8 to 11 s each on 8 vCPUs (AMD EPYC).", "rev-vdW-DF2 relaxation of a clean slab (10 atoms): 19 s on 16 vCPUs (AMD EPYC).", "rev-vdW-DF2 relaxation of whole layers, with the search for lower states, in the DFT code, 4 runs (11 to 13 atoms): 107 to 140 s each on 8 vCPUs (AMD EPYC).", "rev-vdW-DF2 relaxation of whole layers from a shifted start, with no symmetry, in the DFT code, 4 runs (11 to 13 atoms): 72 to 101 s each on 8 vCPUs (AMD EPYC, Intel Xeon).", "RPBE relaxation of a bulk metal in the DFT code, 2 runs (1 atoms): 8 to 9 s each on 8 vCPUs (AMD EPYC).", "RPBE relaxation of a clean slab (10 atoms): 15 s on 16 vCPUs (AMD EPYC).", "RPBE relaxation of whole layers, with the search for lower states, in the DFT code, 4 runs (11 to 13 atoms): 100 to 142 s each on 8 vCPUs (AMD EPYC).", "RPBE relaxation of whole layers from a shifted start, with no symmetry, in the DFT code, 4 runs (11 to 13 atoms): 62 to 93 s each on 8 vCPUs (AMD EPYC).", "r²SCAN+rVV10 single point of a clean slab, with the search for lower states, in the DFT code (10 atoms): 134 s on 16 vCPUs (AMD EPYC).", "r²SCAN+rVV10 states of a free atom in the DFT code (1 atoms): 35 s on 8 vCPUs (AMD EPYC).", "PBEsol single point of a clean slab, with the search for lower states, in the DFT code (10 atoms): 64 s on 16 vCPUs (AMD EPYC).", "PBEsol states of a free atom in the DFT code (1 atoms): 15 s on 8 vCPUs (AMD EPYC).", "rev-vdW-DF2 single point of a clean slab, with the search for lower states, in the DFT code (10 atoms): 68 s on 16 vCPUs (AMD EPYC).", "rev-vdW-DF2 states of a free atom in the DFT code (1 atoms): 26 s on 8 vCPUs (AMD EPYC).", "RPBE single point of a clean slab, with the search for lower states, in the DFT code (10 atoms): 77 s on 16 vCPUs (AMD EPYC).", "RPBE states of a free atom in the DFT code (1 atoms): 13 s on 8 vCPUs (AMD EPYC)."]}